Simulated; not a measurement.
{"formula": "Ba2PAt", "space_group": "R-3m", "property": "relaxed structure and formation energy", "method": {"name": "r²SCAN+rVV10", "program": "our DFT code", "known_error": "On compounds with a large volume per atom in our tests, it missed measured formation enthalpies by 0.06 eV per atom and volumes by 1.7% on average."}, "notes": ["A learned potential took the relaxation's first steps, and DFT finished it. No distortion of lower symmetry was looked for, except any that an order of spins or orbitals brings, so the crystal may be unstable against one.", "The values with spin–orbit coupling rest on a further run, with no atom moved. All the others leave it out. In our tests on six compounds, our DFT code and VASP differed by 0.01 eV per atom on average in the coupling's effect on the formation energy.", "The hull is built from a list of measured and predicted phases of these elements, in the same method. Most of those were relaxed by a learned potential and then loosely by DFT, which in a few left the potential's cell as it was.", "Our list of phases has no other structure of this formula, so none was compared.", "Nearly all the compounds of At from which the hull is built are copies of like elements' compounds, so a missing competing phase is likelier than usual.", "Spin–orbit coupling, left out unless a result names it, is strong in At. In our r²SCAN tests it raised four astatides' formation energies by 0.2 eV per At atom, lowered KAtF₄'s by as much, and narrowed the astatides' gaps by up to 0.9 eV.", "Astatine has no stable isotope, so this crystal is radioactive.", "The gap in r²SCAN+rVV10 is typically 20 to 30% too narrow, by our tests."], "values": {"formation_energy_eV_per_atom": -1.611, "energy_above_hull_meV_per_atom": 0, "band_gap_eV": 1.52, "gap_is_direct": true, "least_direct_gap_eV": 1.52, "density_g_per_cm3": 5.21, "volume_Å3_per_atom": 41.08, "magnetic_order": "none", "formation_energy_with_spin_orbit_eV_per_atom": -1.555, "band_gap_with_spin_orbit_eV": 1.48, "least_direct_gap_with_spin_orbit_eV": 1.48, "dimensions_of_bonding": 3, "is_polar": false, "nearest_neighbours_Å": {"Ba–P": 3.2, "Ba–At": 3.75}, "neighbours": {"Ba": "3 P at 3.20 Å and 3 At at 3.75 Å [BaP₃At₃ octahedron, angles 79 to 96°]", "P": "6 Ba at 3.20 Å", "At": "6 Ba at 3.75 Å"}, "lowest_mixture_of_other_formulas": [{"formula": "Ba3PAt3", "space_group": "I4_132", "share_of_atoms": 0.5, "formation_energy_eV_per_atom": -1.681, "structure_is_by_analogy": true}, {"formula": "Ba8P5At", "space_group": "I-4", "share_of_atoms": 0.5, "formation_energy_eV_per_atom": -1.37, "structure_is_by_analogy": true}], "energy_above_that_mixture_meV_per_atom": -85}, "structure": {"cell": {"a": 4.747, "c": 25.259}, "sites": [["Ba", "6c", 0, 0, 0.268], ["P", "3a", 0, 0, 0], ["At", "3b", 0, 0, 0.5]], "relaxed_in": "r²SCAN+rVV10", "before_relaxation": {"source": "a guess, made by putting other elements into another crystal's structure, with its cell estimated from like compounds, by learned potentials and a fit to DFT's volumes", "space_group": "R-3m", "cell": {"a": 4.739, "c": 26.052}, "sites": [["Ba", "6c", 0, 0, 0.2701], ["P", "3a", 0, 0, 0], ["At", "3b", 0, 0, 0.5]]}}, "notes_on_the_results": {"notes": ["Through its 3 P, Ba shares edges with 3 Ba, and corners with 9 Ba (Ba–P–Ba 96 to 180°). That count leaves out At.", "The formation energy is relative to bcc Ba, black P (measured enthalpies usually start from red P or else from white P, which lies higher) and solid At₂ (a calculated form, as the solid has never been made).", "The relaxed crystal is itself among the listed phases, one built by analogy with a form of Ba₂PCl.", "No moments survive from a start with parallel spins.", "The band gap is direct, at the zone-boundary point k = (0, 0.5, 1). Here k is in the reciprocal axes of the conventional cell."]}, "run_times": {"relaxation_and_ground_state": ["The learned potential PET-MAD, first guess at the structure, which DFT may not use (4 atoms): 16 s on 4 vCPUs (AMD EPYC).", "Our DFT code, r²SCAN+rVV10 single point, 2 runs (4 atoms): 13 s (49 k-points) and 28 s (50 k-points, spin-polarised) on 4 vCPUs (Intel Xeon).", "Our DFT code, r²SCAN+rVV10 relaxation, 2 runs (4 atoms): 55 s (256 k-points, 4 steps) and 2.0 min (50 k-points, 14 steps) on 4 vCPUs (Intel Xeon).", "Our DFT code, r²SCAN+rVV10 single point with band energies, 2 runs (4 atoms, 64 k-points): 16 s (bands at 6 k-points) and 19 s (bands at 48 k-points) on 4 vCPUs (Intel Xeon).", "Our DFT code, r²SCAN+rVV10+SOC single point with band energies (4 atoms, 49 k-points, bands at 8 k-points): 47 s on 4 vCPUs (Intel Xeon).", "Together these used 21 vCPU-minutes."]}}